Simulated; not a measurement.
{"reaction": "TaBr5 + SiHCl → Ta(SiHBrCl)Br4", "what": "Insertion in the gas: SiHCl inserts into the Ta–Br bond.", "about": "One reaction of two uncharged molecules in the gas. The first is a precursor for atomic layer or chemical vapour deposition, a fragment of one or the product of its earlier exchanges, and the other a co-reactant, etchant, by-product or radical that it may meet. Such reactions run where doses overlap, and are only analogues of those on a surface. The reaction was listed by rule, so the same pair may react faster in another way, and its molecules may never have been made. Each is taken as a monomer, though some, such as BH3 and many of Al's, dimerise. Formulas show which atoms are joined, and no multiple bonds.", "method": {"program": "PySCF 2.15.1, in Gaussian basis sets with density fitting. Elements beyond Kr have scalar-relativistic core potentials, and lighter ones no relativity.", "search": "The learned potential OrbMol-v2 searched each molecule's shapes, conformers and spins. It sought the path from random guesses with the bonds half made, and by drawing the free molecules together, and followed each saddle down on both sides. Isomers of one complex are taken to interconvert freely.", "structures": "The lowest few forms of each molecule and the lowest path's saddles were relaxed in ωB97X-D3(BJ), in def2-TZVP with def2-SVP on C and H. So were that path's intermediates, and the reactants' complex and the deepest one where the potential binds them by over 34 kJ/mol, in one whole spin. That functional also gave the harmonic vibrations (by finite differences), the dipoles, the Mayer bond orders and the Hirshfeld charges, whose free atoms are spherical, spin-restricted Hartree–Fock ones.", "energies": "Single points on those structures in def2-TZVPD, with no counterpoise correction. ωB97M-V is the main method, and each molecule has the spin that is lowest in it. Open shells are unrestricted, and so is a singlet saddle, pair's complex or molecule with a partly filled d shell, where ωB97X-D3(BJ) finds that lower. Those states were tested for stability only in that functional, from which the others start. The d⁰ molecules of Cr, Ru and Os were tested too, unless a doubt says otherwise, but are taken as open shells only where all four functionals prefer that by 8 kJ/mol or more, since exact exchange favours it. Other singlet molecules are restricted and untested. r²SCAN has no exact exchange, and usually puts barriers too low. Spin–orbit coupling is left out, but for the levels of free O, OH and halogen atoms, which are from separate first-order PBE0 runs in our DFT code.", "thermal_terms": "Ideal gases at 1 bar, of rigid rotors with unscaled harmonic vibrations, each in one conformer. The entropy of modes under about 100 cm⁻¹ is damped by Grimme's formula. All the methods share these terms.", "rates": "Transition-state theory from the free reactants over each saddle, with Eckart's tunnelling. That is in series with their meeting, as hard spheres 5 Å across, and with the products' parting, by detailed balance with such a meeting (or for a single product, with its falling apart at kT/h). They're forward rates, in the limit of high pressure, with any complex in a steady state. An error of 10 kJ/mol changes one eightfold at 300 °C. The shared entropies' error can be tenfold too, and isn't in the spread."}, "known_errors": ["Against measurements on small molecules, ωB97M-V missed three of our five marks. Its reaction enthalpies are off by 7 kJ/mol on average (8%) in 27 cases with no transition metal, which passed, and by 20 (24%) in 14 with one, which missed. Its 16 rates of abstraction are off threefold on average, which passed. Its 12 other rates are off twentyfold, and their changes between like cases by 106%, which missed. The worst are its only two of transition metals: Ti(NMe2)4 with NH3 is ten million times too slow, for no known reason, and Fe(CO)4 with H2, which changes spin, 20,000 times too fast. Its 20 activation energies are off by 7 kJ/mol (42%), which missed. In that order CCSD(T), which lacks that Ti case, is off by 6%, 16%, elevenfold, eightfold and 21%. Four more cases have no calculated rate. Nearly all the rates are of silanes and germanes, and none is of Mo, W, Ru, Rh or Ir, nor of an exchange between centres, a silylation, an addition to an oxo or a transfer of O.", "In 47 random cases with a rate, most of them small, a separate search from other random starts gave one over ten times higher in 1 (2%), by 300,000 times, and over ten times lower in 2.", "DFT refines only the potential's lowest saddle for a stage, unless that fails. "], "molecules": {"TaBr5": {"spin": "singlet", "reacting_bonds": ["Ta–Br 2.46 Å, order 1.15"], "charges_e": ["Ta +0.48"], "dipole_D": 0.01, "symmetry_number": 6}, "SiHCl": {"spin": "singlet", "dipole_D": 1.05, "symmetry_number": 1}, "Ta(SiHBrCl)Br4": {"spin": "singlet", "reacting_bonds": ["Ta–Si 2.56 Å, order 0.86", "Si–Br 2.28 Å, order 0.94"], "charges_e": ["Ta +0.36", "Si +0.18"], "dipole_D": 0.81, "symmetry_number": 1}}, "the_parted_bond_in_the_product": "Ta–Br 2.88 Å, order 0.39", "reaction_enthalpy_at_298_K_kJ_mol": {"ωB97M-V": -175.2, "PW6B95-D3(BJ)": -186.2, "PBE0-D3(BJ)": -193.1, "r²SCAN-D4": -183.7, "range": "17.9 kJ/mol, 10% of their mean size", "signs": "agree"}, "of_which_zero_point_kJ_mol": 11.0, "reaction_entropy_at_298_K_J_mol_K": -167.8, "ωB97M-V_reaction_free_energy_at_1_bar_kJ_mol": {"100 °C": -111.9, "200 °C": -94.3, "300 °C": -76.7, "400 °C": -59.1}, "paths": [{"whole_spin": "singlet", "tries": 64, "path": "The lowest found. A lower one may exist.", "stages": [{"no_barrier": "On the potential the free reactants can fall together into the product with no barrier. ωB97X-D3(BJ) single points at 21 places on that approach, from +8 to -229 kJ/mol over those molecules in their lowest spins, show none over 4 kJ/mol, though one between two of them wouldn't show, and that functional and basis tend to bind more than ωB97M-V does."}], "lowest_complexes_found": [{"what": "the reactants' complex", "enthalpy_over_the_free_reactants_at_298_K_kJ_mol": {"ωB97M-V": -104.7, "PW6B95-D3(BJ)": -117.6, "PBE0-D3(BJ)": -118.5, "r²SCAN-D4": -110.9, "range": "13.8 kJ/mol, 12% of their mean size", "signs": "agree"}, "entropy_at_298_K_J_mol_K": -165.3, "parting": ["Ta–Br 2.65 Å, order 0.61"], "forming": ["Ta–Si 3.22 Å, order 0.22", "Si–Br 2.46 Å, order 0.70"], "other_bonds_between_the_two": ["Ta–H 1.92 Å, order 0.42"], "charge_on_the_first_reactants_atoms_e": 0.07}]}], "rates": {"no_saddle": "The methods enter only by the reaction's free energy, so their agreement says nothing of the rate's error.", "°C": [100, 200, 300, 400], "log10_rate_constant_cm3_per_molecule_and_s": {"hard spheres": [-9.5, -9.5, -9.4, -9.4]}, "ωB97M-V_log10_chance_per_collision": [0.0, 0.0, 0.0, 0.0], "ωB97M-V_limited_at_300_°C_by": "the reactants' meeting, so this is only a ceiling, and the need to line up can make the real rate far lower"}, "doubts": ["A single product has to lose its energy in collisions, so at a reactor's low pressure the rate can be far lower, or the product may fall apart in another way."], "notes_on_the_results": {"doubts": ["In the product the parted bond is only 0.42 Å longer than it was, so some of it remains, as a bridge or as in a σ complex."]}, "run_times": ["search over shapes, conformers and spins, with the learned potential OrbMol-v2, 3 runs (3 to 9 atoms): 14 to 48 s each on 4 vCPUs (AMD EPYC).", "ωB97X-D3(BJ) relaxations and vibrations, and single points in four functionals, in PySCF (6 atoms): 1,615 s on 8 vCPUs (AMD EPYC).", "ωB97X-D3(BJ) relaxations and vibrations, and single points in four functionals, in PySCF (3 atoms): 33 s on 4 vCPUs (AMD EPYC).", "ωB97X-D3(BJ) relaxations and vibrations, and single points in four functionals, in PySCF (9 atoms): 4,862 s on 16 vCPUs (AMD EPYC).", "search for a reaction's path, with the learned potential OrbMol-v2 (9 atoms): 143 s on 16 vCPUs (AMD EPYC).", "ωB97X-D3(BJ) single points along a path, in PySCF (9 atoms): 772 s on 16 vCPUs (AMD EPYC).", "ωB97X-D3(BJ) relaxation of a complex, its vibrations, and single points in four functionals, in PySCF (9 atoms): 3,150 s on 16 vCPUs (AMD EPYC)."]}